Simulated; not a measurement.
{"material": "I4/m Hf₅Te₄(110) on Pnma SrTa₂O₆(100)", "family": "metals on semiconductors and insulators", "design": {"substrate": "SrTa2O6", "film": "Hf5Te4", "fit": 1}, "method": "One abrupt interface between two stoichiometric slabs in vacuum, at 0 K, with the film strained to the substrate. Indices are on the axes of each space group's standard setting. Each crystal was relaxed beforehand in r²SCAN+rVV10 in VASP. The learned potential PET-MAD ranked its faces and endings, and with D3 chose the arrangement, and but for magnetic metals and some other magnets set the film's thinning and inner displacements and each slab's far face, which DFT holds as they are. r²SCAN+rVV10 in our DFT code (PAW, 480 eV, dipole correction) relaxed up to 6 Å on each side of the interface, and the same atoms of each slab alone, for up to three pairs of endings. The values are those of the pair with the highest work of separation less the cost of its two cuts, which is the potential's less what the bare slabs gain in DFT. Band edges are those of the unstrained bulk crystals in HSE06, plus any spin–orbit shift from r²SCAN in VASP, lined up by the atoms' potentials in each slab's middle, and followed to the interface along any field there.", "check_against_measurements": {"summary": "The barriers were compared with published measurements on 249 pairs, whatever face was measured and with a pair's two barriers related by its measured gap, and were 0.45 eV off for electrons and 0.53 for holes (root mean square), with the largest misses on wide gaps. Their differences between two substrates under one metal beat predicting none, though for electrons only narrowly without the gaps of over 5 eV, but those between two metals on one substrate didn't: they were 0.44 eV off against 0.38, though 70% of those measured at 0.2 eV or more had the right sign. The works were compared with those of 62 pairs, mostly from liquid drops on ceramics or glass and then raised by 28% (the median by which the solid metals' calculated surface energies exceed their liquids' measured surface tensions), and were 0.76 J/m² too high on average, most of all on nitrides, SiC and diamond, and their differences were worse than predicting none (1.04 against 0.54 J/m²). The dipole is unchecked. Where two metals' barriers were calculated to differ by 0.65 eV or more, the measured difference was typically a third of that, so a ranking of metals is the calculation's, and may not hold in real contacts. The 25 electron barriers that were calculated at 0.6 eV or less, with 1.5 eV or more for holes, were 0.5 eV too low on average. About a fifth of the library was added after this comparison: most of its magnets, ordered alloys and semimetals, every crystal of over 24 atoms, and those with Pr, Nd or a noble gas. Eleven electron barriers with those metals, seven of them Cr's, were then 0.77 eV off, or 0.43 without Cr on BN, which was 2.2 eV too low. Three more were stopped unfinished.", "properties": {"electron barrier": {"bar": "missed, with an error in a change of substrate of 0.63 eV, against a bar of 0.40 and 1.31 for predicting no change", "least_change_taken_as_resolved": "0.65 eV"}, "hole barrier": {"bar": "missed, with an error in a change of substrate of 0.80 eV, against a bar of 0.40 and 1.71 for predicting no change", "least_change_taken_as_resolved": "0.8 eV"}}, "failed": {"a barrier's change between two metals on one substrate": "an error of 0.44 eV, against a bar of 0.40 and 0.38 for predicting no change", "work of separation": "an error in a change of 1.04 J/m², against a bar of 0.45 and 0.54 for predicting no change"}}, "known_limit": "Against measurements of liquid metals on crystals with a gap, this method's works of separation did worse than predicting no change. They are those of ideal, clean faces, and can be many times the measured ones, above all on diamond, SiC and nitrides.", "warnings": ["Only those faces of SrTa₂O₆ that have small cells were tried, so it may have one of lower energy.", "Nothing tests how far the two crystals would react in time, or whether this interface could be grown. Other faces, endings or oxygen contents can give very different values."], "caution": "Some of these results are doubtful; see the notes after them.", "substrate": {"formula": "SrTa2O6", "space_group": "Pnma", "lattice_lengths_A": [11.004, 7.622, 5.608], "face": "(100)", "cells_in_the_ending": 1, "outer_planes_before_relaxing": "SrO₂, Ta₂O₂ at 1.3 Å, O₂ at 2.1 Å, O₂ at 2.9 Å", "on_the_relaxed_bare_face": "each element's outermost atom lies at a depth of 0.0 Å for O, 0.4 Å for Sr and 1.6 Å for Ta", "hse06_gap_eV": 4.8, "r2scan_rvv10_gap_without_spin_orbit_coupling_eV": 3.81, "spin_orbit_coupling_included": true, "bare_ionisation_energy_eV": 7.82, "bare_electron_affinity_eV": 3.02}, "film": {"formula": "Hf5Te4", "space_group": "I4/m", "lattice_lengths_A": [10.664, 10.664, 3.773], "face": "(110)", "cells_in_the_ending": 1, "outer_planes_before_relaxing": "HfTe, Te at 0.8 Å, Hf at 2.1 Å, Hf at 2.5 Å", "on_the_relaxed_bare_face": "each element's outermost atom lies at a depth of 0.0 Å for Te and 0.4 Å for Hf", "note": "The lattice lengths are the unstrained crystal's, and the bare levels the strained film's.", "bare_work_function_eV": 3.52}, "fit": "3 cells of Hf₅Te₄(110) on 2 of SrTa₂O₆(100), with [1-1-3] along [01-1], in 85.5 Å² and 198 atoms; the film is strained by +1.1% and −0.9% in the plane and +0.1% along its normal", "values": {"electron_barrier_eV": 0.05, "hole_barrier_eV": 4.75, "work_of_separation_J_per_m2": 0.83, "shortest_distance_across_A": 2.1, "interface_dipole_eV": 0.45}, "standard_errors": {"electron_barrier_eV": 0.2, "hole_barrier_eV": 0.2, "interface_dipole_eV": 0.2}, "definitions": {"electron_barrier_eV": "The substrate's conduction edge less the Fermi level.", "hole_barrier_eV": "The Fermi level less the substrate's valence edge.", "work_of_separation_J_per_m2": "The energy to part the interface into two relaxed slabs, with the film still strained.", "shortest_distance_across_A": "The shortest distance between an atom of the substrate and one of the film.", "interface_dipole_eV": "How far joining raises the film's levels against the substrate's, from where a common vacuum level puts them.", "standard_errors": "Rough allowances for tied endings, a field in a slab, charge in r²SCAN's bands or a semimetal's gap on the k-mesh. They aren't statistical, and leave out the method's own error."}, "search": ["the learned potential PET-MAD, with D3's dispersion, relaxed 32 placings, and has a work of separation of 1.00 J/m² for this one", "SrTa₂O₆ ends, before relaxing and in one cell of its face, in SrO₂, Ta₂O₂ at 1.3 Å, O₂ at 2.1 Å, O₂ at 2.9 Å", "Hf₅Te₄ ends, before relaxing and in one cell of its face, in HfTe, Te at 0.8 Å, Hf at 2.1 Å, Hf at 2.5 Å"], "other_endings": [], "bonding": "shortest distance across 2.10 Å (Hf–O, the film's atom first); contacts within 1.17 times their covalent radii and 0.7 Å of both atoms' shortest: Hf–O 4.7 per nm² at 2.10–2.13 Å, Te–Sr 5.8 per nm² at 3.10–3.78 Å, Te–Ta 2.3 per nm² at 3.50–3.51 Å", "structure": {"cell_A": [[5.608, 7.622, 0.0], [-5.608, 7.622, 0.0], [0.0, 0.0, 50.4]], "symbols": "O O Sr O Ta Ta O O O O O O Ta Ta O Sr O O O O Sr O Ta Ta O O O O O O Ta Ta O Sr O O O O Sr O Ta Ta O O O O O O Ta Ta O Sr O O O O Sr O Ta Ta O O O O O O Ta Ta O Sr O O O O Sr O Ta Ta O O O O O O Ta Ta O Sr O O O O Sr O Ta Ta O O O O O O Ta Ta O Sr O O O O Sr O Ta Ta O O O O O O Ta Ta O Sr O O O O Sr O Ta Ta O O O O O O Ta Ta O Sr O O Te Hf Te Hf Hf Hf Te Hf Te Te Hf Te Hf Hf Hf Te Hf Te Te Hf Te Hf Hf Hf Te Hf Te Te Hf Te Hf Hf Hf Te Hf Te Te Hf Te Hf Hf Hf Te Hf Te Te Hf Te Hf Hf Hf Te Hf Te", "substrate_atoms": 144, "positions_from_the_learned_potential_A": [[3.25, 7.79, 7.16], [-2.35, 11.27, 7.16], [-0.77, 9.53, 7.55], [1.99, 5.72, 8.6], [2.43, 7.59, 8.75], [2.44, 3.85, 8.75], [-2.86, 9.53, 9.11], [0.53, 3.45, 9.13], [-5.08, 7.98, 9.13], [-2.01, 11.88, 10.22], [3.59, 7.18, 10.22], [0.25, 5.72, 10.88], [-0.23, 7.63, 10.89], [-0.23, 11.42, 10.89], [-0.74, 9.53, 11.06], [2.58, 5.72, 12.09], [-4.39, 7.89, 12.18], [1.22, 3.55, 12.18], [4.38, 7.36, 12.72], [-1.22, 11.7, 12.72], [-2.59, 9.53, 12.89], [0.79, 5.72, 13.88], [0.21, 7.59, 14.02], [0.21, 3.84, 14.02], [-0.18, 9.53, 14.07], [2.02, 3.43, 14.8], [-3.59, 8.01, 14.8], [-0.78, 11.82, 15.62], [4.83, 7.24, 15.62], [2.62, 5.72, 16.34], [-2.59, 7.65, 16.39], [-2.59, 11.4, 16.39], [-2.01, 9.53, 16.53], [0.21, 5.72, 17.52], [-4.03, 7.89, 17.69], [1.58, 3.55, 17.69], [4.03, 7.36, 18.22], [-1.58, 11.7, 18.22], [-0.21, 9.53, 18.39], [2.01, 5.72, 19.39], [2.59, 7.59, 19.53], [2.59, 3.84, 19.53], [-2.62, 9.53, 19.57], [0.78, 3.43, 20.3], [-4.83, 8.01, 20.3], [-2.02, 11.82, 21.12], [3.59, 7.24, 21.12], [0.18, 5.72, 21.84], [-0.21, 7.65, 21.89], [-0.21, 11.4, 21.89], [-0.79, 9.53, 22.03], [2.59, 5.72, 23.02], [-4.38, 7.89, 23.19], [1.22, 3.55, 23.19], [4.38, 7.36, 23.79], [-1.23, 11.71, 23.78], [-2.6, 9.54, 23.74], [0.81, 5.73, 24.93], [0.18, 7.59, 25.03], [0.23, 3.85, 25.0], [-0.11, 9.52, 25.08], [2.19, 3.44, 25.67], [-3.45, 7.99, 25.74], [-0.72, 11.73, 26.71], [4.96, 7.23, 26.68], [2.84, 5.67, 27.53], [-2.59, 7.74, 27.34], [-2.63, 11.31, 27.31], [-1.93, 9.52, 27.72], [0.51, 5.79, 28.42], [-4.04, 8.05, 28.56], [1.46, 3.26, 28.38], [-2.36, 7.79, 7.16], [-2.35, 3.65, 7.16], [-0.77, 1.91, 7.55], [-3.62, 5.72, 8.6], [-3.17, 7.59, 8.75], [2.44, 11.47, 8.75], [2.75, 9.53, 9.11], [0.53, 11.08, 9.13], [0.52, 7.98, 9.13], [-2.01, 4.26, 10.22], [-2.02, 7.18, 10.22], [0.25, 13.34, 10.88], [5.37, 7.63, 10.89], [-0.23, 3.79, 10.89], [-0.74, 1.91, 11.06], [-3.02, 5.72, 12.09], [1.22, 7.89, 12.18], [1.22, 11.17, 12.18], [-1.22, 7.36, 12.72], [-1.22, 4.08, 12.72], [3.02, 9.53, 12.89], [0.79, 13.34, 13.88], [-5.4, 7.59, 14.02], [0.21, 11.46, 14.02], [-0.18, 1.91, 14.07], [2.02, 11.05, 14.8], [2.02, 8.01, 14.8], [-0.78, 4.19, 15.62], [-0.78, 7.24, 15.62], [-2.99, 5.72, 16.34], [3.02, 7.65, 16.39], [-2.59, 3.78, 16.39], [3.59, 9.53, 16.53], [0.21, 13.34, 17.52], [1.58, 7.89, 17.69], [1.58, 11.17, 17.69], [-1.58, 7.36, 18.22], [-1.58, 4.08, 18.22], [-0.21, 1.91, 18.39], [-3.59, 5.72, 19.39], [-3.02, 7.59, 19.53], [2.59, 11.46, 19.53], [2.99, 9.53, 19.57], [0.78, 11.05, 20.3], [0.78, 8.01, 20.3], [-2.02, 4.19, 21.12], [-2.02, 7.24, 21.12], [0.18, 13.34, 21.84], [5.4, 7.65, 21.89], [-0.21, 3.78, 21.89], [-0.79, 1.91, 22.03], [-3.02, 5.72, 23.02], [1.22, 7.89, 23.19], [1.22, 11.17, 23.19], [-1.24, 7.35, 23.79], [-1.22, 4.07, 23.79], [2.99, 9.53, 23.78], [0.81, 13.34, 24.96], [-5.37, 7.6, 24.98], [0.2, 11.46, 25.03], [-0.06, 1.91, 25.09], [2.12, 11.14, 25.73], [2.08, 7.95, 25.76], [-0.63, 4.23, 26.69], [-0.7, 7.3, 26.75], [-2.77, 5.74, 27.59], [3.14, 7.72, 27.24], [-2.47, 3.74, 27.25], [3.78, 9.51, 27.32], [0.42, 13.34, 28.26], [2.07, 8.01, 28.75], [1.95, 10.86, 28.6], [-1.1, 8.34, 43.24], [-1.1, 2.87, 42.82], [-2.97, 5.02, 42.53], [-2.97, 7.56, 41.15], [0.77, 2.41, 40.63], [-1.1, 4.89, 40.27], [-1.1, 7.48, 38.92], [-2.97, 9.6, 38.25], [-2.97, 4.19, 38.15], [-2.97, 8.27, 35.68], [2.64, 10.48, 35.57], [-1.08, 4.98, 35.0], [-1.12, 7.57, 33.62], [-1.08, 2.41, 33.1], [-2.84, 4.88, 32.78], [-2.92, 7.45, 31.39], [-1.11, 9.63, 30.94], [-1.11, 3.89, 30.5], [2.64, 8.34, 43.24], [-2.97, 10.49, 42.82], [0.77, 5.02, 42.53], [0.77, 7.56, 41.15], [-1.1, 10.04, 40.63], [2.64, 4.89, 40.27], [2.64, 7.48, 38.92], [0.77, 9.6, 38.25], [0.77, 4.19, 38.15], [0.77, 8.27, 35.68], [0.77, 2.86, 35.57], [2.59, 5.0, 34.97], [2.71, 7.58, 33.52], [-3.0, 10.06, 33.13], [0.7, 4.85, 32.72], [0.69, 7.43, 31.45], [2.23, 9.53, 30.21], [2.77, 4.34, 30.74], [-4.84, 8.34, 43.24], [0.77, 10.49, 42.82], [-1.1, 12.64, 42.53], [4.51, 7.56, 41.15], [2.64, 10.04, 40.63], [0.77, 12.51, 40.27], [-4.84, 7.48, 38.92], [-1.1, 1.98, 38.25], [-1.1, 11.82, 38.15], [4.51, 8.27, 35.68], [-1.1, 10.48, 35.57], [0.81, 12.62, 34.95], [-4.89, 7.57, 33.54], [0.79, 10.02, 33.19], [-1.14, 12.67, 32.87], [4.55, 7.65, 31.12], [1.2, 1.94, 30.01], [0.71, 11.88, 30.95]], "relaxed_positions_A": [[3.25, 7.79, 7.16], [-2.35, 11.27, 7.16], [-0.77, 9.53, 7.55], [1.99, 5.72, 8.6], [2.43, 7.59, 8.75], [2.44, 3.85, 8.75], [-2.86, 9.53, 9.11], [0.53, 3.45, 9.13], [-5.08, 7.98, 9.13], [-2.01, 11.88, 10.22], [3.59, 7.18, 10.22], [0.25, 5.72, 10.88], [-0.23, 7.63, 10.89], [-0.23, 11.42, 10.89], [-0.74, 9.53, 11.06], [2.58, 5.72, 12.09], [-4.39, 7.89, 12.18], [1.22, 3.55, 12.18], [4.38, 7.36, 12.72], [-1.22, 11.7, 12.72], [-2.59, 9.53, 12.89], [0.79, 5.72, 13.88], [0.21, 7.59, 14.02], [0.21, 3.84, 14.02], [-0.18, 9.53, 14.07], [2.02, 3.43, 14.8], [-3.59, 8.01, 14.8], [-0.78, 11.82, 15.62], [4.83, 7.24, 15.62], [2.62, 5.72, 16.34], [-2.59, 7.65, 16.39], [-2.59, 11.4, 16.39], [-2.01, 9.53, 16.53], [0.21, 5.72, 17.52], [-4.03, 7.89, 17.69], [1.58, 3.55, 17.69], [4.03, 7.36, 18.22], [-1.58, 11.7, 18.22], [-0.21, 9.53, 18.39], [2.01, 5.72, 19.39], [2.59, 7.59, 19.53], [2.59, 3.84, 19.53], [-2.62, 9.53, 19.57], [0.78, 3.43, 20.3], [-4.83, 8.01, 20.3], [-2.02, 11.82, 21.12], [3.59, 7.24, 21.12], [0.18, 5.72, 21.84], [-0.21, 7.65, 21.89], [-0.21, 11.4, 21.89], [-0.79, 9.53, 22.03], [2.59, 5.72, 23.02], [-4.38, 7.89, 23.19], [1.22, 3.55, 23.19], [4.39, 7.36, 23.76], [-1.22, 11.71, 23.75], [-2.58, 9.54, 23.8], [0.8, 5.73, 24.93], [0.18, 7.59, 25.03], [0.24, 3.85, 25.01], [-0.16, 9.53, 25.08], [2.16, 3.47, 25.68], [-3.46, 7.97, 25.74], [-0.72, 11.74, 26.7], [4.94, 7.23, 26.68], [2.82, 5.68, 27.52], [-2.6, 7.74, 27.37], [-2.64, 11.3, 27.34], [-1.91, 9.52, 27.68], [0.49, 5.81, 28.44], [-4.05, 8.06, 28.55], [1.46, 3.24, 28.38], [-2.36, 7.79, 7.16], [-2.35, 3.65, 7.16], [-0.77, 1.91, 7.55], [-3.62, 5.72, 8.6], [-3.17, 7.59, 8.75], [2.44, 11.47, 8.75], [2.75, 9.53, 9.11], [0.53, 11.08, 9.13], [0.52, 7.98, 9.13], [-2.01, 4.26, 10.22], [-2.02, 7.18, 10.22], [0.25, 13.34, 10.88], [5.37, 7.63, 10.89], [-0.23, 3.79, 10.89], [-0.74, 1.91, 11.06], [-3.02, 5.72, 12.09], [1.22, 7.89, 12.18], [1.22, 11.17, 12.18], [-1.22, 7.36, 12.72], [-1.22, 4.08, 12.72], [3.02, 9.53, 12.89], [0.79, 13.34, 13.88], [-5.4, 7.59, 14.02], [0.21, 11.46, 14.02], [-0.18, 1.91, 14.07], [2.02, 11.05, 14.8], [2.02, 8.01, 14.8], [-0.78, 4.19, 15.62], [-0.78, 7.24, 15.62], [-2.99, 5.72, 16.34], [3.02, 7.65, 16.39], [-2.59, 3.78, 16.39], [3.59, 9.53, 16.53], [0.21, 13.34, 17.52], [1.58, 7.89, 17.69], [1.58, 11.17, 17.69], [-1.58, 7.36, 18.22], [-1.58, 4.08, 18.22], [-0.21, 1.91, 18.39], [-3.59, 5.72, 19.39], [-3.02, 7.59, 19.53], [2.59, 11.46, 19.53], [2.99, 9.53, 19.57], [0.78, 11.05, 20.3], [0.78, 8.01, 20.3], [-2.02, 4.19, 21.12], [-2.02, 7.24, 21.12], [0.18, 13.34, 21.84], [5.4, 7.65, 21.89], [-0.21, 3.78, 21.89], [-0.79, 1.91, 22.03], [-3.02, 5.72, 23.02], [1.22, 7.89, 23.19], [1.22, 11.17, 23.19], [-1.23, 7.35, 23.75], [-1.21, 4.08, 23.76], [3.01, 9.54, 23.83], [0.78, 13.34, 24.96], [-5.37, 7.61, 24.99], [0.2, 11.46, 25.04], [-0.1, 1.91, 25.1], [2.12, 11.16, 25.73], [2.07, 7.96, 25.74], [-0.65, 4.24, 26.68], [-0.71, 7.29, 26.72], [-2.8, 5.75, 27.61], [3.12, 7.72, 27.24], [-2.49, 3.74, 27.28], [3.77, 9.52, 27.31], [0.4, 13.35, 28.28], [2.06, 8.01, 28.75], [1.91, 10.84, 28.58], [-1.1, 8.31, 43.28], [-1.1, 2.84, 42.85], [-2.97, 4.99, 42.56], [-2.97, 7.53, 41.18], [0.77, 2.38, 40.66], [-1.1, 4.86, 40.3], [-1.1, 7.45, 38.96], [-2.97, 9.57, 38.29], [-2.97, 4.16, 38.18], [-2.97, 8.24, 35.71], [2.64, 10.45, 35.6], [-1.08, 4.96, 35.04], [-1.12, 7.51, 33.66], [-1.07, 2.39, 33.12], [-2.8, 4.88, 32.78], [-2.91, 7.44, 31.42], [-1.1, 9.62, 30.97], [-1.13, 3.87, 30.5], [2.64, 8.31, 43.28], [-2.97, 10.46, 42.85], [0.77, 4.99, 42.56], [0.77, 7.53, 41.18], [-1.1, 10.01, 40.66], [2.64, 4.86, 40.3], [2.64, 7.45, 38.96], [0.77, 9.57, 38.29], [0.77, 4.16, 38.18], [0.77, 8.24, 35.71], [0.77, 2.83, 35.6], [2.57, 4.97, 34.97], [2.71, 7.57, 33.55], [-3.02, 10.03, 33.16], [0.66, 4.85, 32.71], [0.69, 7.44, 31.5], [2.17, 9.51, 30.2], [2.76, 4.32, 30.78], [-4.84, 8.31, 43.28], [0.77, 10.46, 42.85], [-1.1, 12.61, 42.56], [4.51, 7.53, 41.18], [2.64, 10.01, 40.66], [0.77, 12.48, 40.3], [-4.84, 7.45, 38.96], [-1.1, 1.95, 38.29], [-1.1, 11.79, 38.18], [4.51, 8.24, 35.71], [-1.1, 10.45, 35.6], [0.81, 12.59, 34.97], [-4.9, 7.56, 33.55], [0.8, 10.01, 33.23], [-1.15, 12.66, 32.89], [4.54, 7.69, 31.15], [1.22, 1.92, 30.04], [0.72, 11.88, 30.99]], "largest_force_eV_per_A": 0.062}, "notes_on_the_results": {"warnings": ["The Fermi level has reached r²SCAN's own conduction band, whose carriers hold it back, so the barriers are less sure. The edges are read just behind the relaxed atoms."]}, "run_times": ["structure search with the learned potential PET-MAD and D3 (198 atoms): 379 s on 16 vCPUs (AMD EPYC).", "r²SCAN+rVV10 potentials and edges of a bulk crystal in our DFT code (36 atoms): 10 s on 16 vCPUs (AMD EPYC).", "HSE06 band edges of a bulk crystal in our DFT code (36 atoms): 20 s on 60 vCPUs (AMD EPYC).", "r²SCAN+rVV10 relaxation of a slab in our DFT code, 3 runs (54 to 198 atoms): 79 to 793 s each on 16 vCPUs (Intel Xeon).", "r²SCAN+rVV10 single point of a slab in our DFT code (198 atoms): 313 s on 60 vCPUs (Intel Xeon).", "r²SCAN+rVV10 single point of a slab in our DFT code, 2 runs (54 to 144 atoms): 82 to 307 s each on 16 vCPUs (AMD EPYC, Intel Xeon)."]}